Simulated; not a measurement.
{"series": "Ordered monolayers: R–OH → RO* + H*; bare tetragonal SrTiO₃(001), TiO₂-ended; 3.30 molecules per nm²", "what_changes": "the tail", "about": "These values are gathered from the members' own records, and the series may have further members that aren't given here. A pair of members is compared in the methods that have both. The methods disagree on it if two put it in opposite orders, each by more than any stated margin, and it's otherwise too close to tell if one is within that margin. Signs are counted likewise. A percentage is null where the mean size is within the margin. Agreement between methods doesn't show that they're right.", "quantities": [{"quantity": "the energy of the equation, per molecule, in eV", "methods_and_checks": ["Plane-wave PAW DFT in VASP 6.6.1, at 0 K with no vibrations. rev-vdW-DF2 relaxed the structures, and r²SCAN+rVV10, optB88-vdW and BEEF-vdW are single points on those. These calculations missed our marks against measured monolayers, as their changes of work function are off by 69 to 87%, mostly too negative, and their energies are unchecked. A second, harder search of 55 random layers found a packing over 0.1 eV lower for 3 of them, by up to 0.3 eV (16%). It moved their changes of work function, which depend strongly on the packing, by about 0.14 eV (12%) on average, and by up to 1.6 eV."], "members": [{"member": "R = butyl", "rev-vdW-DF2": -1.73, "r²SCAN+rVV10": -1.91, "optB88-vdW": -1.94, "BEEF-vdW": -1.4}, {"member": "R = phenyl", "rev-vdW-DF2": -1.71, "r²SCAN+rVV10": -1.94, "optB88-vdW": -1.92, "BEEF-vdW": -1.33}, {"member": "R = octyl", "rev-vdW-DF2": -2.0, "r²SCAN+rVV10": -2.16, "optB88-vdW": -2.35, "BEEF-vdW": -1.73}, {"member": "R = 1H,1H,2H,2H-perfluorodecyl", "rev-vdW-DF2": -1.95, "r²SCAN+rVV10": -2.36, "optB88-vdW": -2.56, "BEEF-vdW": -1.91}, {"member": "R = dodecyl", "rev-vdW-DF2": -2.37, "r²SCAN+rVV10": -2.54, "optB88-vdW": -2.85, "BEEF-vdW": -2.01}, {"member": "R = octadecyl", "rev-vdW-DF2": -2.89, "r²SCAN+rVV10": -3.05, "optB88-vdW": -3.58, "BEEF-vdW": -2.47}], "agreement": {"margin": 0.1, "all methods": {"on_each_member's_sign": {"agree": 6, "disagree": 0}, "on_each_pair's_order": {"agree": 12, "disagree": 0, "too_close_to_tell": 3}}, "r²SCAN+rVV10 against rev-vdW-DF2": {"on_each_member's_sign": {"agree": 6, "disagree": 0}, "on_each_pair's_order": {"agree": 13, "disagree": 0, "too_close_to_tell": 2}, "mean_difference": -0.218, "mean_absolute_difference_as_percent_of_the_mean_size": 10.4, "mean_absolute_difference_in_changes_between_members_as_percent_of_their_mean_size": 18.7}, "optB88-vdW against rev-vdW-DF2": {"on_each_member's_sign": {"agree": 6, "disagree": 0}, "on_each_pair's_order": {"agree": 13, "disagree": 0, "too_close_to_tell": 2}, "mean_difference": -0.425, "mean_absolute_difference_as_percent_of_the_mean_size": 20.2, "mean_absolute_difference_in_changes_between_members_as_percent_of_their_mean_size": 47.4}, "BEEF-vdW against rev-vdW-DF2": {"on_each_member's_sign": {"agree": 6, "disagree": 0}, "on_each_pair's_order": {"agree": 12, "disagree": 0, "too_close_to_tell": 3}, "mean_difference": 0.3, "mean_absolute_difference_as_percent_of_the_mean_size": 14.2, "mean_absolute_difference_in_changes_between_members_as_percent_of_their_mean_size": 28.7}}}, {"quantity": "the change of work function, in eV", "methods_and_checks": ["Plane-wave PAW DFT in VASP 6.6.1, at 0 K with no vibrations. rev-vdW-DF2 relaxed the structures, and r²SCAN+rVV10, optB88-vdW and BEEF-vdW are single points on those. These calculations missed our marks against measured monolayers, as their changes of work function are off by 69 to 87%, mostly too negative, and their energies are unchecked. A second, harder search of 55 random layers found a packing over 0.1 eV lower for 3 of them, by up to 0.3 eV (16%). It moved their changes of work function, which depend strongly on the packing, by about 0.14 eV (12%) on average, and by up to 1.6 eV."], "members": [{"member": "R = butyl", "rev-vdW-DF2": -0.7, "r²SCAN+rVV10": -0.6, "optB88-vdW": -0.69, "BEEF-vdW": -0.64}, {"member": "R = phenyl", "rev-vdW-DF2": -0.32, "r²SCAN+rVV10": -0.2, "optB88-vdW": -0.31, "BEEF-vdW": -0.24}, {"member": "R = octyl", "rev-vdW-DF2": -0.68, "r²SCAN+rVV10": -0.57, "optB88-vdW": -0.67, "BEEF-vdW": -0.62}, {"member": "R = 1H,1H,2H,2H-perfluorodecyl", "rev-vdW-DF2": 0.47, "r²SCAN+rVV10": 0.6, "optB88-vdW": 0.48, "BEEF-vdW": 0.54}, {"member": "R = dodecyl", "rev-vdW-DF2": -0.65, "r²SCAN+rVV10": -0.54, "optB88-vdW": -0.64, "BEEF-vdW": -0.59}, {"member": "R = octadecyl", "rev-vdW-DF2": -0.68, "r²SCAN+rVV10": -0.56, "optB88-vdW": -0.66, "BEEF-vdW": -0.62}], "agreement": {"margin": 0.3, "all methods": {"on_each_member's_sign": {"agree": 5, "disagree": 0, "too_close_to_tell": 1}, "on_each_pair's_order": {"agree": 9, "disagree": 0, "too_close_to_tell": 6}}, "r²SCAN+rVV10 against rev-vdW-DF2": {"on_each_member's_sign": {"agree": 5, "disagree": 0, "too_close_to_tell": 1}, "on_each_pair's_order": {"agree": 9, "disagree": 0, "too_close_to_tell": 6}, "mean_difference": 0.115, "mean_absolute_difference_as_percent_of_the_mean_size": 19.7, "mean_absolute_difference_in_changes_between_members_as_percent_of_their_mean_size": 2.7}, "optB88-vdW against rev-vdW-DF2": {"on_each_member's_sign": {"agree": 6, "disagree": 0}, "on_each_pair's_order": {"agree": 9, "disagree": 0, "too_close_to_tell": 6}, "mean_difference": 0.0117, "mean_absolute_difference_as_percent_of_the_mean_size": 2.0, "mean_absolute_difference_in_changes_between_members_as_percent_of_their_mean_size": 0.7}, "BEEF-vdW against rev-vdW-DF2": {"on_each_member's_sign": {"agree": 5, "disagree": 0, "too_close_to_tell": 1}, "on_each_pair's_order": {"agree": 9, "disagree": 0, "too_close_to_tell": 6}, "mean_difference": 0.065, "mean_absolute_difference_as_percent_of_the_mean_size": 11.1, "mean_absolute_difference_in_changes_between_members_as_percent_of_their_mean_size": 1.9}}}]}